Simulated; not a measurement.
{"property": "local vibrational modes of a defect", "host": "zinc-blende GaAs", "formula": "GaAs", "defect": "S on a site of As paired with Zn on a site of Ga", "symbol": "S_As–Zn_Ga", "charge": "0", "space_group_of_the_host": "F-43m", "series": ["Local modes of S on a site of As paired with another defect, in zinc-blende GaAs", "Local modes of S_As–Zn_Ga in zinc-blende GaAs, by charge", "Local modes of S_As–Zn_Ga(0) across hosts"], "method": "Every value is calculated by DFT, and not measured, in the plane-wave PAW program VASP 6.6.1, and is in the meta-GGA r²SCAN unless it's under another method's name. The cell has 64 sites, on the lattice of r²SCAN in our DFT code, with a shifted 2×2×2 k-mesh, a cutoff of 500 eV and the PAW files As_GW, Ga_d_GW, S_GW and Zn_GW. Each run began with a rough one in PBEsol. The form and spin that it starts from were the lowest at this charge in HSE06, in a search of many sites, shapes and spins in our DFT code, on an earlier build, in which this charge is stable for some Fermi levels. That leaves out states whose carrier spreads into the host's bands. Such a search misses a lower form in about 4% of cases. r²SCAN relaxed that start, and moved the light atom (S#1) by ±0.02 Å along three axes. The other force constants began as the perfect supercell's in r²SCAN, with guessed springs for new bonds. Those that a local mode needs were then calculated, by further moves along it, until at least 95% of it lay along calculated moves. That analysis is by our own code. To compare methods, r²SCAN, the screened hybrid HSE06 and the GGAs PBEsol and RPBE were each set to relax the defect in a cell of 64 sites with one k-point, and to move one light atom there along its stiffest axis. All keep that one lattice. Each method's own would change its values. There is no dispersion term, spin–orbit coupling, temperature or zero-point expansion of the lattice.", "lab_check": "For modes of heavier atoms, r²SCAN passed a check against 45 measured lines in semiconductors, with none in an oxide. It found no mode for one. Its harmonic values of the rest were 2.0% off on average and 9% at worst, and its changes between defects in one host were 8% off, with the right sign in 269 of the 270 that were over 3%. HSE06 was about 2% off, and PBEsol and RPBE 3 to 4% too low. Over both H and heavier atoms, 45 isotope shifts were 4.6% off. Most of the measured lines were read in abstracts, reviews and tables, and no mode in a gap of the host's bands was among them.", "known_error": "No larger cell was tried in this host. In silicon, a cell of this size with this k-mesh mostly gave wavenumbers up to 3% lower than one of 216 sites, and another structure for H beside Pt or Ag. Harder PAW files at 950 eV changed 115 defects' modes by 0.5% on average and 7% at most. Moving every atom changed three defects' by at most 0.2%. A mode near a band's edge can count as local in one cell and not in another, and one can be missed if it's weakly localised, above all in a gap, or if it lies mostly on a displaced neighbour. Under 1,000 cm⁻¹ HSE06's values, which come from its forces, are now and then rough. ", "definitions": "A local mode here lies outside the perfect crystal's phonon bands (over 1% above their top, or in a gap and 2.5% clear of them), and has at least 30% of its kinetic energy on the light atoms and their neighbours. The defect's other atoms may have modes of their own, which are given apart, and only where they were calculated and lie over 2% above the bands. The point group is that of the atoms within about 3 Å of the defect, to 0.05 Å. Modes that it makes degenerate are given as one, at their mean, since the cell's shape and its k-points can split them, and can lower the point group too. Wavenumbers are harmonic unless they're called anharmonic, and are for each element's commonest isotope. Whether a mode shows in infrared absorption or Raman scattering isn't calculated. A light atom's force constants and own wavenumbers are with every other atom held, along its three principal axes, and aren't lines of a spectrum. Its quartiles are those of the wavenumbers among which its kinetic energy along that axis is shared once all atoms move. Inside the host's bands these are rough, since they rest mostly on the perfect crystal's force constants, and are no sharp lines. A small v is a vacancy.", "structure_in_r²SCAN": {"shape": "One S lies on a 4-fold site of As, with 3 Ga at 2.45 Å and 1 Zn at 2.50 Å. One Zn lies on a 4-fold site of Ga, with 3 As at 2.43 Å and 1 S at 2.50 Å. Those two atoms are 2.50 Å apart.", "point_group": "C3v", "atoms_Å": {"S#1": "0.000 0.000 0.000", "Ga#2": "1.396 -1.443 1.396", "Ga#3": "1.396 1.396 -1.443", "Ga#4": "-1.443 1.397 1.396", "Zn#5": "-1.442 -1.443 -1.442"}, "largest_force_left_eV/Å": 0.006}, "electrons_in_r²SCAN": {"net_spin_μB": 0, "least_gap_within_one_spin_at_the_k_point_eV": 1.62, "energies_of_other_net_spins_above_it_unrelaxed_with_64_sites_and_one_k_point_eV": {"2 μB": 1.63}}, "top_of_the_host's_phonon_bands_in_r²SCAN": "285 cm⁻¹, from the force constants of a perfect cell of 216 sites. Those lack the long-range field of the longest longitudinal optical waves, which may lie higher, or in a gap. Without that field a gap among the optical bands can also close, and a mode in it then isn't listed.", "local_modes": "In r²SCAN none was found about S#1, whose motion is shared among the host's own modes, or only weakly localised.", "light_atoms_in_r²SCAN": [{"atom": "S#1", "neighbours_Å": {"Ga#2": 2.445, "Ga#3": 2.446, "Ga#4": 2.446, "Zn#5": 2.498}, "principal_axes": [{"axis": "0.08 -0.74 0.67", "force_constant_eV/Å²": 7.37, "own_wavenumber_cm⁻¹": 250, "quartiles_cm⁻¹": [250, 260, 270]}, {"axis": "0.81 -0.34 -0.47", "force_constant_eV/Å²": 7.36, "own_wavenumber_cm⁻¹": 250, "quartiles_cm⁻¹": [250, 260, 270]}, {"axis": "0.57 0.58 0.58", "force_constant_eV/Å²": 6.29, "own_wavenumber_cm⁻¹": 231, "quartiles_cm⁻¹": [230, 240, 240]}]}], "own_wavenumber_of_S#1_along_its_stiffest_axis": {"by_method_with_64_sites_and_one_k_point_cm⁻¹": {"r²SCAN": 249, "HSE06": 251, "PBEsol": 242, "RPBE": 250}, "methods'_range_as_%_of_their_mean": 3.5}, "bonds_by_method_with_64_sites_and_one_k_point_Å": {"mean from S#1 to Ga#2, Ga#3 and Ga#4": {"r²SCAN": 2.445, "HSE06": 2.442, "PBEsol": 2.442, "RPBE": 2.443}}, "host_crystal": {"primitive_cell_Å": ["2.8340 -2.8341 0.0000", "-2.8340 0.0000 -2.8340", "2.8340 2.8341 0.0000"], "supercell_matrices": {"64 sites": [[2, 4, 2], [2, 0, 2], [2, 0, -2]]}}, "run_times": ["r²SCAN relaxation, force constants and local modes, in VASP, in the small cell, on a 2×2×2 k-mesh (64 atoms): 1,551 s on 32 vCPUs (Intel Xeon).", "r²SCAN relaxation and displacements, in VASP, in the small cell (64 atoms): 556 s on 16 vCPUs (Intel Xeon).", "HSE06 relaxation and displacements, in VASP, in the small cell (64 atoms): 991 s on 32 vCPUs (AMD EPYC).", "PBEsol relaxation and displacements, in VASP, in the small cell (64 atoms): 369 s on 16 vCPUs (Intel Xeon).", "RPBE relaxation and displacements, in VASP, in the small cell (64 atoms): 360 s on 16 vCPUs (Intel Xeon).", "r²SCAN single point at another spin, in VASP, in the small cell (64 atoms): 105 s on 32 vCPUs (Intel Xeon)."]}